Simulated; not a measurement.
{"property": "how strain changes a point defect's energies", "host": "silicon", "formula": "Si", "defect": "Zn on a site of Si paired with an interstitial O", "symbol": "Zn_Si–O_i", "method": "Plane-wave PAW DFT, in a supercell of 256 sites with one k-point away from Γ, Gaussian smearing of 0.01 eV and no symmetry, at 0 K and without vibrations, dispersion or spin–orbit coupling. Each charge starts from its own lowest site, structure and spin, which a search of many sites, rebonded shapes and random moves had found in r²SCAN and HSE06, without strain and with an older build. HSE06 relaxed the atoms to 0.005 eV/Å without strain, and to 0.01 at each strain of the series. DD-r²SCAN and r²SCAN each moved the atoms again, without strain. Each method has its own lattice and elastic constants, and its cutoff's middle is 510 eV in HSE06, 570 eV in DD-r²SCAN and 570 eV in r²SCAN. DD-r²SCAN is a dielectric-dependent global hybrid on r²SCAN, whose 8.5% of exact exchange is the inverse of r²SCAN's optical permittivity. G₀W₀ gives only the slope of the host's gap, on r²SCAN's orbitals and lattice and among 6×6×6 k-points, and warned that its gap or screening isn't converged. Each relaxed cell was searched for lower electronic states, with an open shell's net spin held. A strained one starts from the unstrained structure and magnetic order, so another form may come lower under strain. Dipoles come from the stress less the perfect supercell's, averaged over the defect's own symmetry. Charged formation energies have Kumagai and Oba's correction, with r²SCAN's static permittivity and its slope in the strain. Their dipoles take the band edge's own slope, in place of the program's estimated offset.", "known_error": "Against measurements, and as a share of their mean size, HSE06 missed the volumes of 12 dopants in Si, Ge, GaAs and diamond by 20% on average, the pressure shifts of 16 levels in Si, Ge, GaAs and InP by 19%, and the traceless dipoles of 6 defects in Si and diamond by 26%, with every clear sign right. Most of those levels' shifts are largely the band's own. No other host was checked, and so no oxide or nitride.", "definitions": "Strain and stress are positive in tension. The conventional cell's a lies along x and its b in the plane of x and y, and tensors are listed as xx, yy, zz, yz, xz and xy. The elastic dipole is minus the formation energy's slope in the strain, with the atoms' chemical potentials fixed. The relaxation volume is that energy's slope in the pressure, where 1 Å³ is 6.24 meV/GPa. It's the crystal's change of volume at a fixed number of sites. An atom's listed neighbours are only its nearest, and may leave out bonds that are over about a tenth longer. A charged defect's values depend on where its electrons go, and have the Fermi level tied to the valence band's top unless they name the conduction band. Where a strain splits either edge, dipoles and slopes take its mean, while the series takes the highest valence state and the lowest conduction one. Under biaxial strain the crystal is a film on the named plane with a free face, and under uniaxial stress a bar along the named direction with free sides, both by linear elasticity. Slopes are for the printed orientation under each equivalent plane or direction. The series takes at each sign the one that lowers the energy most, as if the defect could turn. Each charge is oriented and turned by itself, so the difference of two charges' printed slopes needn't be a level's.", "notes": ["At the charge -2: In the search this pair lay above its separated parts at every Fermi level, so it isn't bound, and would last only while they can't move."], "host_crystal": {"space_group": "Fd-3m", "a_b_c_Å": {"HSE06": [5.439, 5.439, 5.439], "DD-r²SCAN": [5.438, 5.438, 5.438], "r²SCAN": [5.444, 5.444, 5.444]}, "volume_per_atom_Å3": {"HSE06": 20.11, "DD-r²SCAN": 20.1, "r²SCAN": 20.17}, "bulk_modulus_GPa": {"HSE06": 98, "DD-r²SCAN": 99, "r²SCAN": 97}, "elastic_constants_in_HSE06_GPa": {"C11": 169, "C12": 63, "C44": 81}, "band_gap_eV": {"HSE06": 1.14, "DD-r²SCAN": 1.13, "r²SCAN": 0.77}, "gap_under_pressure_meV_per_GPa": {"HSE06": -17.8, "DD-r²SCAN": -17.0, "r²SCAN": -17.7, "G₀W₀": -15.4}, "dipole_to_add_per_unit_charge_for_the_conduction_band_in_HSE06_eV": [-1.7, -1.7, -1.7, 0.0, 0.0, 0.0]}, "states": [{"charge": 0, "net_spin_μB": 0, "structure_in_HSE06": {"point_group_within_0.04_Å": "mm2", "in_words": "One Zn has 1 O at 2.04 Å and 2 Si at 2.28 Å, and lies 0.83 Å from a site of Si, which in the perfect crystal has 4 neighbours at a mean 2.35 Å. One O lies between the sites, with 2 Si at 1.72 Å and 1 Zn at 2.04 Å. The host's other largest moves are Si by 0.35 Å and Si by 0.35 Å.", "nearest_atoms_Å": ["Zn 0.00 0.00 -1.02", "O 0.00 0.00 1.02", "Si 1.19 -1.19 1.42", "Si -1.19 1.19 1.42", "Si -1.53 -1.53 -1.72", "Si 1.53 1.53 -1.72"]}, "elastic_dipole_eV": {"HSE06": [0.1, 0.1, 12.1, 0.0, 0.0, 11.0], "DD-r²SCAN": [-0.2, -0.2, 12.0, 0.0, 0.0, 10.9], "r²SCAN": [-0.2, -0.2, 11.7, 0.0, 0.0, 10.6]}, "relaxation_volume_Å3": {"HSE06": 6.7, "DD-r²SCAN": 6.3, "r²SCAN": 6.2}, "slopes_of_the_formation_energy": {"meV_per_%_of_biaxial_strain": {"(0 0 1)": {"HSE06": 89, "DD-r²SCAN": 92, "r²SCAN": 89}, "(0 1 0), (1 0 0)": {"HSE06": -121, "DD-r²SCAN": -119, "r²SCAN": -116}}, "meV_per_%_of_strain_under_uniaxial_stress": {"[1 1 0]": {"HSE06": -76, "DD-r²SCAN": -73, "r²SCAN": -71}, "[1 -1 0]": {"HSE06": 159, "DD-r²SCAN": 159, "r²SCAN": 155}, "[1 0 -1], [0 1 1], [1 0 1], [0 1 -1]": {"HSE06": -57, "DD-r²SCAN": -56, "r²SCAN": -54}}}}, {"charge": -1, "net_spin_μB": 1, "structure_in_HSE06": {"point_group_within_0.04_Å": "m", "in_words": "One O lies between the sites, with 2 Si at 1.62 Å. One Zn has 4 Si at 2.34 to 2.48 Å, and lies 0.25 Å from a site of Si, which in the perfect crystal has 4 neighbours at a mean 2.35 Å. The host's other largest moves are Si by 0.53 Å and Si by 0.32 Å. The largest moments, in μB, are 0.24 on Si, 0.15 on Zn and 0.14 on Si.", "nearest_atoms_Å": ["Zn -0.30 1.00 1.00", "O 0.30 -1.00 -1.00", "Si 1.49 -0.22 -0.22", "Si -0.43 -2.02 -2.02", "Si -1.55 2.20 -0.57", "Si -1.55 -0.57 2.20", "Si 1.30 2.23 2.22"]}, "Bader_charges_and_volumes_in_HSE06": "O -1.72 e and 15.9 Å³; Zn +0.12 e and 17.1 Å³", "elastic_dipole_eV": {"HSE06": [11.1, 6.9, 6.9, -0.4, 5.4, 5.4], "DD-r²SCAN": [10.5, 6.4, 6.4, -0.2, 5.5, 5.5], "r²SCAN": [10.0, 6.1, 6.1, -0.1, 5.5, 5.5]}, "relaxation_volume_Å3": {"HSE06": 13.5, "DD-r²SCAN": 12.5, "r²SCAN": 12.3}, "relaxation_volume_with_the_Fermi_level_at_the_conduction_band_Å3": {"HSE06": 16.4, "DD-r²SCAN": 15.3, "r²SCAN": 15.1}, "slopes_of_the_formation_energy": {"meV_per_%_of_biaxial_strain": {"(0 0 1), (0 1 0)": {"HSE06": -128, "DD-r²SCAN": -122, "r²SCAN": -116}, "(1 0 0)": {"HSE06": -55, "DD-r²SCAN": -51, "r²SCAN": -49}}, "meV_per_%_of_strain_under_uniaxial_stress": {"[1 1 0], [1 0 1]": {"HSE06": -117, "DD-r²SCAN": -116, "r²SCAN": -113}, "[1 -1 0], [1 0 -1]": {"HSE06": -3, "DD-r²SCAN": 2, "r²SCAN": 4}, "[0 1 1]": {"HSE06": -22, "DD-r²SCAN": -22, "r²SCAN": -22}, "[0 1 -1]": {"HSE06": -30, "DD-r²SCAN": -26, "r²SCAN": -24}}}}, {"charge": -2, "net_spin_μB": 0, "structure_in_HSE06": {"point_group_within_0.04_Å": "m", "in_words": "One O lies between the sites, with 2 Si at 1.61 to 1.65 Å. One Zn has 4 Si at 2.32 to 2.35 Å, and lies on a site of Si, which in the perfect crystal has 4 neighbours at a mean 2.35 Å. The host's other largest moves are Si by 0.39 Å and Si by 0.38 Å.", "nearest_atoms_Å": ["Zn 0.56 1.15 1.15", "O -0.56 -1.15 -1.15", "Si 0.72 -1.84 -1.84", "Si -1.05 -0.03 -0.03", "Si 1.90 2.46 -0.25", "Si 1.90 -0.26 2.46", "Si -0.83 2.49 2.49"]}, "Bader_charges_and_volumes_in_HSE06": "O -1.72 e and 15.3 Å³; Zn +0.07 e and 17.3 Å³", "elastic_dipole_eV": {"HSE06": [8.4, 7.8, 7.8, 4.2, -4.5, -4.5], "DD-r²SCAN": [7.8, 7.3, 7.3, 4.3, -4.7, -4.7], "r²SCAN": [7.5, 6.9, 6.9, 4.3, -4.7, -4.7]}, "relaxation_volume_Å3": {"HSE06": 13.1, "DD-r²SCAN": 12.1, "r²SCAN": 11.8}, "relaxation_volume_with_the_Fermi_level_at_the_conduction_band_Å3": {"HSE06": 18.8, "DD-r²SCAN": 17.6, "r²SCAN": 17.4}, "slopes_of_the_formation_energy": {"meV_per_%_of_biaxial_strain": {"(0 0 1), (0 1 0)": {"HSE06": -104, "DD-r²SCAN": -98, "r²SCAN": -93}, "(1 0 0)": {"HSE06": -94, "DD-r²SCAN": -88, "r²SCAN": -84}}, "meV_per_%_of_strain_under_uniaxial_stress": {"[1 1 0], [1 0 1], [0 1 -1]": {"HSE06": 0, "DD-r²SCAN": 4, "r²SCAN": 6}, "[1 -1 0], [1 0 -1]": {"HSE06": -97, "DD-r²SCAN": -96, "r²SCAN": -93}, "[0 1 1]": {"HSE06": -88, "DD-r²SCAN": -88, "r²SCAN": -85}}}}], "levels": [{"transition": "(0/-1)", "above_the_valence_band_eV": {"HSE06": 0.97, "DD-r²SCAN": 0.84, "r²SCAN": 0.6}, "growth_of_its_distance_from_the_valence_band_meV_per_GPa": {"HSE06": 43, "DD-r²SCAN": 39, "r²SCAN": 38}, "growth_of_its_distance_from_the_conduction_band_meV_per_GPa": {"HSE06": -61, "DD-r²SCAN": -56, "r²SCAN": -55}}, {"transition": "(-1/-2)", "above_the_valence_band_eV": {"HSE06": 0.97, "DD-r²SCAN": 0.94, "r²SCAN": 0.73}, "growth_of_its_distance_from_the_valence_band_meV_per_GPa": {"HSE06": -2, "DD-r²SCAN": -3, "r²SCAN": -3}, "growth_of_its_distance_from_the_conduction_band_meV_per_GPa": {"HSE06": -15, "DD-r²SCAN": -14, "r²SCAN": -15}}], "agreement_of_the_methods": "Each of the defect's volumes and slopes has 3 methods. Of the 22 that aren't close to zero, they agree on every sign, and their range is a median 7% of the largest size. They agree on the order of the charges' volumes.", "series_in_HSE06": {"hydrostatic_pressure": {"volume_change_%": [-1.5, 0.0, 1.5], "pressure_GPa": [1.52, 0.0, -1.42], "band_gap_eV": [1.109, 1.136, 1.162], "charge_0": {"change_in_formation_energy_meV": [61, 0, -61], "mean_distance_from_Zn_to_its_1_nearest_O_Å": [2.039, 2.045, 2.05], "mean_distance_from_O_to_its_2_nearest_Si_Å": [1.718, 1.723, 1.729]}, "charge_-1": {"change_in_formation_energy_meV": [123, 0, -125], "mean_distance_from_O_to_its_2_nearest_Si_Å": [1.623, 1.623, 1.623], "mean_distance_from_Zn_to_its_4_nearest_Si_Å": [2.366, 2.379, 2.393]}, "charge_-2": {"change_in_formation_energy_meV": [119, 0, -122], "mean_distance_from_O_to_its_2_nearest_Si_Å": [1.634, 1.633, 1.632], "mean_distance_from_Zn_to_its_4_nearest_Si_Å": [2.325, 2.337, 2.35]}, "(0/-1)_above_the_valence_band_eV": [1.032, 0.969, 0.906], "(-1/-2)_above_the_valence_band_eV": [0.968, 0.972, 0.975], "notes": ["At -1.5%, the two levels of the charge -1 are in reverse order, so it isn't stable at any Fermi level there."]}, "biaxial_strain_on_(0 0 1)_unless_another_is_named": {"strain_%": [-2.0, -1.0, 0.0, 1.0, 2.0], "stress_GPa": [-3.92, -1.9, 0.0, 1.8, 3.49], "volume_change_per_unit_strain": 1.26, "band_gap_eV": [0.89, 1.015, 1.136, 0.965, 0.8], "rise_of_the_valence_top_beyond_its_mean_slope_meV": [97, 46, 0, 86, 169], "what_spin–orbit_coupling_would_add_to_that_rise_meV": [0, 0, 0, -14, -15], "charge_0": {"plane": ["(0 0 1)", "(0 0 1)", null, "(0 1 0)", "(0 1 0)"], "change_in_formation_energy_meV": [-194, -93, 0, -125, -257], "mean_distance_from_Zn_to_its_1_nearest_O_Å": [2.036, 2.039, 2.045, 2.051, 2.057], "mean_distance_from_O_to_its_2_nearest_Si_Å": [1.711, 1.717, 1.723, 1.727, 1.73]}, "charge_-1": {"plane": ["(1 0 0)", "(1 0 0)", null, "(0 0 1)", "(0 0 1)"], "change_in_formation_energy_meV": [-16, 2, 0, -219, -444], "mean_distance_from_O_to_its_2_nearest_Si_Å": [1.628, 1.625, 1.623, 1.624, 1.625], "mean_distance_from_Zn_to_its_4_nearest_Si_Å": [2.364, 2.371, 2.379, 2.392, 2.405]}, "charge_-2": {"plane": ["(1 0 0)", "(1 0 0)", null, "(0 0 1)", "(0 0 1)"], "change_in_formation_energy_meV": [-19, -1, 0, -279, -560], "mean_distance_from_O_to_its_2_nearest_Si_Å": [1.634, 1.633, 1.633, 1.632, 1.632], "mean_distance_from_Zn_to_its_4_nearest_Si_Å": [2.318, 2.327, 2.337, 2.349, 2.36]}, "(0/-1)_above_the_valence_band_eV": [1.147, 1.064, 0.969, 0.875, 0.782], "notes": ["At -2% and -1%, (0/-1) lies in the conduction band, so the charge -1 isn't stable in the gap there, though the supercell holds it.", "At -2% and -1%, the two levels of the charge -1 are in reverse order, so it isn't stable at any Fermi level there.", "At -2% and +2%, (-1/-2) lies in the conduction band, so the charge -2 isn't stable in the gap there, though the supercell holds it."], "(-1/-2)_above_the_valence_band_eV": [0.969, 0.969, 0.972, 0.912, 0.857]}, "uniaxial_stress_along_[1 1 0]_unless_another_is_named": {"strain_%": [-1.0, 0.0, 1.0], "stress_GPa": [-1.76, 0.0, 1.7], "volume_change_per_unit_strain": 0.59, "band_gap_eV": [1.027, 1.136, 1.048], "rise_of_the_valence_top_beyond_its_mean_slope_meV": [74, 0, 40], "what_spin–orbit_coupling_would_add_to_that_rise_meV": [-13, 0, -5], "charge_0": {"direction": ["[1 -1 0]", null, "[1 1 0]"], "change_in_formation_energy_meV": [-162, 0, -76], "mean_distance_from_Zn_to_its_1_nearest_O_Å": [2.044, 2.045, 2.047], "mean_distance_from_O_to_its_2_nearest_Si_Å": [1.717, 1.723, 1.723]}, "charge_-1": {"direction": ["[1 -1 0]", null, "[1 1 0]"], "change_in_formation_energy_meV": [-77, 0, -158], "mean_distance_from_O_to_its_2_nearest_Si_Å": [1.62, 1.623, 1.622], "mean_distance_from_Zn_to_its_4_nearest_Si_Å": [2.372, 2.379, 2.384]}, "charge_-2": {"direction": ["[0 1 -1]", null, "[1 -1 0]"], "change_in_formation_energy_meV": [-150, 0, -178], "mean_distance_from_O_to_its_2_nearest_Si_Å": [1.632, 1.633, 1.632], "mean_distance_from_Zn_to_its_4_nearest_Si_Å": [2.332, 2.337, 2.342]}, "(0/-1)_above_the_valence_band_eV": [1.055, 0.969, 0.887], "notes": ["At -1%, (0/-1) lies in the conduction band, so the charge -1 isn't stable in the gap there, though the supercell holds it.", "At -1%, the two levels of the charge -1 are in reverse order, so it isn't stable at any Fermi level there."], "(-1/-2)_above_the_valence_band_eV": [0.899, 0.972, 0.952]}}, "run_times": ["HSE06 relaxation and search for lower states of the perfect supercell, in the DFT code (256 atoms): 48 s on one H200.", "HSE06 relaxation and search for lower states, in the DFT code, in which at least one calculation stopped for want of memory, 2 runs (257 atoms): 921 to 2,418 s each on 16 vCPUs (AMD EPYC, Intel Xeon).", "HSE06 relaxation and search for lower states, in the DFT code, 2 runs (257 atoms): 1,084 to 2,008 s each on 32 vCPUs (AMD EPYC, Intel Xeon).", "HSE06 relaxations and searches for lower states under strain of the perfect supercell, in the DFT code, 6 runs (256 atoms): 83 to 147 s each on one H200.", "HSE06 relaxations and searches for lower states under strain, in the DFT code, 2 runs (257 atoms): 379 to 402 s each on one H100.", "HSE06 relaxation and search for lower states, in the DFT code (257 atoms): 4,750 s on 16 vCPUs (Intel Xeon).", "HSE06 relaxations and searches for lower states under strain, in the DFT code, in which at least one calculation stopped for want of memory (257 atoms): 4,143 s on 16 vCPUs (AMD EPYC).", "HSE06 relaxations and searches for lower states under strain, in the DFT code (257 atoms): 9,676 s on 32 vCPUs (AMD EPYC).", "HSE06 relaxations and searches for lower states under strain of the perfect supercell, in the DFT code (256 atoms): 84 s on one H100.", "DD-r²SCAN relaxation and search for lower states of the perfect supercell, in the DFT code (256 atoms): 62 s on one H200.", "DD-r²SCAN relaxation and search for lower states, in the DFT code, 3 runs (257 atoms): 68 to 98 s each on one H100.", "r²SCAN relaxation and search for lower states of the perfect supercell, in the DFT code (256 atoms): 229 s on 16 vCPUs (AMD EPYC).", "r²SCAN relaxation and search for lower states, in the DFT code, 3 runs (257 atoms): 211 to 757 s each on 16 vCPUs (AMD EPYC)."]}